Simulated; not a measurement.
{"title": "Diffusion of Al through Pd₂Si, as an interstitial", "series": ["Al in silicides, between the sites", "Guests in Pd₂Si, between the sites"], "method": "Plane-wave PAW DFT in our DFT code, in a neutral periodic cell of the ideal crystal, of fixed size, at 0 K, with no zero-point energy or spin–orbit coupling. The learned potentials PET-MAD-S 1.6 and PET-OMat-S 1.0 proposed starting structures, and give none of the values. r²SCAN relaxed them with quicker settings: a 2×2×2 k-mesh, a smearing of 0.2 eV, coarser grids, larger cores for a host's late metals, and plane waves that fade out around 390 eV. r²SCAN's energies are single points at those structures, on a 6×6×5 mesh (interpolated from a coarser one) with that cutoff at 390 eV and a search for lower electronic and magnetic states, and are extrapolated from a smearing of 0.1 eV to none. PBEsol, RPBE and optB86b-vdW gave single points on the coarse mesh, with spin only where r²SCAN has moments and with those structures stretched to each one's own lattice, and take r²SCAN's correction for the mesh.", "search": "As the barrier was high, each potential led a search of its own. In the one that is kept, the potential found 12 forms and tried 108 paths between them. Over both, r²SCAN made 67 relaxations, screened the saddles that could matter by single points, and made 58 climbing-image elastic bands, from bent starts. No saddle's vibrations were calculated. The search lets the guest push out a host atom that stays near, but adds no other defect to the ideal crystal. This is diffusion through the perfect lattice, while in a real film grain boundaries are often much faster.", "definitions": "The migration barrier is the highest saddle of the lowest path found on which the guest can travel without end, over the defect's lowest form. The highest saddle over the guest's own element is the solution energy plus the barrier. The guest comes from face-centred cubic Al. A relaxation volume is by how much the defect would swell the crystal at a fixed shape (which the bulk modulus also assumes), and directions are on the conventional cell's three axes.", "known_errors": "Interstitials' barriers in compounds haven't been checked against measurements. In tests, a final mesh 1.6 times as dense moved 9 barriers by 0.01 eV on average (0.4% of their size, and 0.03 eV at most), and 21 vacancies' formation energies by 0.03 eV on average (1.4% of their size, and 0.13 eV at most). Cells of twice the size moved 14 barriers by 0.09 eV on average (3.0% of their size, and 0.39 eV at most), and 12 vacancies' formation energies by 0.07 eV on average (2.3% of their size, and 0.29 eV at most). VASP in our DFT code's place moved 7 barriers by 0.01 eV on average (0.3% of their size, and 0.02 eV at most), and 4 vacancies' formation energies by 0.01 eV on average (0.3% of their size, and 0.02 eV at most). The search can miss a lower path or form. Of 53 routes that a test searched again, twice as hard and with other potentials, 4 ended with a saddle or a resting form over 0.1 eV lower, and 2 with one that much higher, by up to 23% of the barrier. ", "host": {"name": "Pd₂Si", "structure": "Fe₂P type", "space_group": "P-62m (189)", "r²SCAN lattice constants, Å": [6.468, 6.468, 3.505], "r²SCAN bulk modulus, GPa": 194, "supercell": "108 sites, at least 11.2 Å from their images", "formation energy, eV per atom": {"r²SCAN": -0.69, "PBEsol": -0.76, "RPBE": -0.66, "optB86b-vdW": -0.67}, "r²SCAN mean Bader charges, e": {"Pd": -0.39, "Si": 0.78}, "r²SCAN chemical potentials, in eV from the pure elements'": {"Pd-rich": {"Pd": 0.0, "Si": -2.08}, "Si-rich": {"Pd": -1.04, "Si": 0.0}}}, "values": {"migration barrier, eV": {"r²SCAN": 3.35, "PBEsol": 3.48, "RPBE": 3.08, "optB86b-vdW": 3.32}, "solution energy, eV": {"r²SCAN": -0.71, "PBEsol": -0.59, "RPBE": -0.74, "optB86b-vdW": -0.63}, "highest saddle over the guest's own element, eV": {"r²SCAN": 2.65, "PBEsol": 2.89, "RPBE": 2.34, "optB86b-vdW": 2.69}, "directions": "That barrier is for travel along [0 0 1] or any equivalent.", "migration barrier in all three dimensions (an upper bound), eV": {"r²SCAN": 3.59, "PBEsol": 3.75, "RPBE": 3.32, "optB86b-vdW": 3.48}, "agreement": "r²SCAN, PBEsol, RPBE and optB86b-vdW put the migration barrier from 3.08 to 3.48 eV, a spread of 12% of r²SCAN's value."}, "rates": {"about": "Each is log₁₀ of a rate in s⁻¹, as ν exp(−E/kT) with that functional's energy. ν is 5.5 THz, the frequency in a sine-shaped well of the limiting hop's r²SCAN height, length and mass. That leaves out the entropy and the number of equivalent hops, which can add two or more decades, and an error of 0.1 eV is 0.75 decades at 400 °C.", "one interstitial's passages over the highest saddle": {"100 °C": {"r²SCAN": -32.6, "PBEsol": -34.3, "RPBE": -28.9, "optB86b-vdW": -32.1}, "400 °C": {"r²SCAN": -12.4, "PBEsol": -13.3, "RPBE": -10.3, "optB86b-vdW": -12.1}, "800 °C": {"r²SCAN": -3.0, "PBEsol": -3.6, "RPBE": -1.7, "optB86b-vdW": -2.8}}}, "the lowest form, in r²SCAN": {"form": "The guest lies off the sites, 1.75 Å from the nearest. Empty or shared sites: Si (1.8 Å from the guest), Si (1.8 Å from the guest). An atom of Si (2.7 Å from the guest) lies off the sites, 2.37 Å from an atom of Pd. An atom of Si (2.7 Å from the guest) lies off the sites, 2.37 Å from an atom of Pd.", "guest's nearest atoms' distances, Å": {"Pd": [2.42, 2.42, 2.42, 2.82, 2.82, 2.82, 2.82, 2.82, 2.83], "Si": [2.74, 2.74]}, "guest's Bader charge, e": 1.86, "guest's Bader volume, Å³": 6.3, "guest's moment, μB": 0.0, "relaxation volume, Å³": 16.3, "atoms around the guest (x y z from it, Å)": "Pd 2.36 0.54 0.00; Pd -1.65 1.77 0.00; Pd -0.71 -2.32 0.00; Si 0.00 0.00 -2.74; Si 0.00 0.00 2.74; Pd -2.19 -0.40 1.73; Pd -2.19 -0.40 -1.73; Pd 1.44 -1.70 1.73; Pd 1.44 -1.70 -1.73; Pd 0.75 2.10 1.73; Pd 0.75 2.10 -1.73"}, "the highest saddle, in r²SCAN": {"on a hop in which": "an atom of Si moves 3.76 Å, the guest moves 1.75 Å and an atom of Si moves 1.39 Å", "guest's nearest atoms' distances, Å": {"Pd": [2.35, 2.48, 2.49, 2.63, 2.66, 2.7, 2.93, 2.96], "Si": [2.43, 3.04]}, "guest's Bader charge, e": 1.98, "guest's Bader volume, Å³": 6.0, "guest's moment, μB": 0.0, "relaxation volume, Å³": 24.8, "atoms around the guest (x y z from it, Å)": "Pd -2.26 0.32 -0.55; Si 2.23 -0.40 -0.87; Pd -1.27 -1.76 1.21; Pd -0.48 2.13 1.20; Pd 1.80 1.87 -0.46; Pd 1.09 -2.38 -0.47; Pd 2.25 -0.37 1.44; Pd -0.43 1.76 -2.30; Pd -0.99 -1.57 -2.31; Si 0.25 -0.05 3.02"}, "path": {"about": "Energies here are r²SCAN's with the quicker settings, over form A, which is the lowest with the final ones. These hops can be repeated without end, and each round advances the guest by 3.51 Å along [0 0 1] on average.", "forms": {"A": {"energy, eV": 0.0, "form": "The guest lies off the sites, 1.75 Å from the nearest. Empty or shared sites: Si (1.8 Å from the guest), Si (1.8 Å from the guest). An atom of Si (2.7 Å from the guest) lies off the sites, 2.37 Å from an atom of Pd. An atom of Si (2.7 Å from the guest) lies off the sites, 2.37 Å from an atom of Pd."}, "B": {"energy, eV": 0.2, "form": "The guest is on a site of Si, 0.05 Å from its centre. Empty or shared site: Si (3.8 Å from the guest). An atom of Si (4.0 Å from the guest) lies off the sites, 2.33 Å from an atom of Pd. An atom of Si (4.0 Å from the guest) lies off the sites, 2.33 Å from an atom of Pd."}}, "hops": [{"from": "A", "to": "B", "in which": "an atom of Si moves 3.76 Å, the guest moves 1.75 Å and an atom of Si moves 1.39 Å", "top, eV": 3.29}, {"from": "B", "to": "A", "in which": "an atom of Si moves 3.76 Å, the guest moves 1.75 Å and an atom of Si moves 1.39 Å", "top, eV": 3.29}]}, "run_times": ["r²SCAN relaxation of the perfect supercell, in our DFT code (108 atoms): 83 s on 16 vCPUs (AMD EPYC).", "r²SCAN single points at the full cutoff, on the fine mesh with a search for lower electronic states, and on the coarse mesh, in our DFT code, 5 runs (108 to 109 atoms): 27 to 34 s each on one H100.", "single points in PBEsol, RPBE, optB86b-vdW, in our DFT code, 2 runs (108 to 109 atoms): 11 to 40 s each on one H100.", "relaxations of a reference crystal or molecule in each functional, in our DFT code, 8 runs (1 to 9 atoms): 5 to 43 s each on 8 vCPUs (AMD EPYC, Intel Xeon).", "a search for forms and paths with the learned potential PET-OMat-S 1.0, which only proposes structures, 2 runs (109 atoms): 1,292 to 1,705 s each on 8 vCPUs (AMD EPYC, Intel Xeon).", "a stretch of the search for the lowest path, which is many r²SCAN relaxations and elastic bands, in our DFT code, 2 runs (109 atoms): 716 to 1,621 s each on one H100.", "a search for forms and paths with the learned potential PET-MAD-S 1.6, which only proposes structures (109 atoms): 1,857 s on 8 vCPUs (Intel Xeon)."]}